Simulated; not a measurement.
{"formula": "AgPSe3F6", "space_group": "C2/m", "property": "band gap", "method": {"name": "HSE06, without phonons or spin–orbit coupling, but for the values that name the coupling", "program": "dft", "known_error": "In our tests on 80 compounds of Cu or Ag, HSE06 missed the measured gap by 0.35 eV on average, and was usually too narrow."}, "notes": ["HSE06's band edges were sought on its k-mesh, at points where the ground state's bands lie at or near their edges, and where its own levels pointed to a narrower gap. So a place that symmetry doesn't fix is usually taken from those bands, and is only rough.", "Coordinates of k are in the reciprocal axes of the conventional cell."], "structure": {"cell": {"a": 9.12, "b": 14.972, "c": 5.209, "beta": 92.09}, "sites": [["Ag", "2a", 0, 0, 0], ["Ag", "2d", 0, 0.5, 0.5], ["P", "4g", 0, 0.3265, 0], ["Se", "4i", 0.2245, 0, 0.6209], ["Se", "8j", 0.1118, 0.1215, 0.3958], ["F", "8j", 0.0899, 0.3288, 0.2727], ["F", "8j", 0.1073, 0.2513, 0.8945], ["F", "8j", 0.1088, 0.4046, 0.8962]], "relaxed_in": "r²SCAN+rVV10", "starting_structure": "a guess, made by putting other elements into another crystal's structure, and relaxing or resizing it with learned potentials"}, "values": {"band_gap_eV": 2.86, "gap_type": "indirect, but nearly direct", "valence_top_at": "zone-boundary point k = (0, 1, 0)", "conduction_bottom_at": "near k = (0.16, 0.92, −0.12)", "least_direct_gap_eV": 2.87, "least_direct_gap_at": "zone-boundary point k = (0, 1, 0)", "band_gap_with_spin_orbit_eV": 2.83}, "ground_state": {"method": "r²SCAN+rVV10", "program": "dft", "energy_above_hull_meV_per_atom": 0, "band_gap_eV": 2.0, "magnetic_order": "none"}, "notes_on_the_results": {"notes": ["At their nearest, the two edges' k-points lie 0.18 Å⁻¹ apart.", "The gap with spin–orbit coupling is HSE06's, less the 0.03 eV that the coupling takes from the gap in r²SCAN on this structure."]}, "run_times": {"this_property": ["HSE06 single point with band energies (22 atoms, 36 k-points, bands at 5 k-points): 44 s on 16 vCPUs (AMD EPYC).", "r²SCAN single point (22 atoms, 36 k-points): 15 s on 4 vCPUs (AMD EPYC).", "r²SCAN single point (22 atoms, 120 k-points): 11 s on 16 vCPUs (AMD EPYC).", "r²SCAN single point with band energies (22 atoms, 36 k-points, bands at 64 k-points): 14 s on 16 vCPUs (AMD EPYC).", "r²SCAN single point with band energies, 2 runs (22 atoms, 36 k-points): 16 s (bands at 6 k-points) and 23 s (bands at 10 k-points) on 4 vCPUs (AMD EPYC).", "r²SCAN+SOC single point with band energies (22 atoms, 36 k-points, with a search for the band edges over many further k-points): 24 s on 16 vCPUs (AMD EPYC).", "Together these used 28 vCPU-minutes.", "Of these, the runs added for a study of the band edges with spin–orbit coupling (methods run: r²SCAN, r²SCAN+SOC) used 17 vCPU-minutes.", "A calculation may also rest on runs that weren't added for it."]}}